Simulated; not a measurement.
{"property": "how strain changes a point defect's energies", "host": "β-Si3N4", "formula": "Si3N4", "defect": "Pt on a site of Si", "symbol": "Pt_Si", "method": "Plane-wave PAW DFT, in a supercell of 168 sites with one k-point away from Γ, Gaussian smearing of 0.01 eV and no symmetry, at 0 K and without vibrations, dispersion or spin–orbit coupling. Each charge starts from its own lowest site, structure and spin, which a search of many sites, rebonded shapes and random moves had found in r²SCAN and HSE06, without strain. HSE06 relaxed the atoms to 0.005 eV/Å without strain, and to 0.01 at each strain of the series. DD-r²SCAN and r²SCAN each moved the atoms again, without strain. Each method has its own lattice and elastic constants, and its cutoff's middle is 510 eV in HSE06, 570 eV in DD-r²SCAN and 570 eV in r²SCAN. DD-r²SCAN is a dielectric-dependent global hybrid on r²SCAN, whose 24.8% of exact exchange is the inverse of r²SCAN's optical permittivity. Each relaxed cell was searched for lower electronic states, with an open shell's net spin held. A strained one starts from the unstrained structure and magnetic order, so another form may come lower under strain. Dipoles come from the stress less the perfect supercell's, averaged over the defect's own symmetry. Charged formation energies have Kumagai and Oba's correction, with r²SCAN's static permittivity and its slope in the strain. Their dipoles take the band edge's own slope, in place of the program's estimated offset.", "known_error": "Against measurements, and as a share of their mean size, HSE06 missed the volumes of 12 dopants in Si, Ge, GaAs and diamond by 20% on average, the pressure shifts of 16 levels in Si, Ge, GaAs and InP by 19%, and the traceless dipoles of 6 defects in Si and diamond by 26%, with every clear sign right. Most of those levels' shifts are largely the band's own. No other host was checked, and so no oxide or nitride.", "definitions": "Strain and stress are positive in tension. The conventional cell's a lies along x and its b in the plane of x and y, and tensors are listed as xx, yy, zz, yz, xz and xy. The elastic dipole is minus the formation energy's slope in the strain, with the atoms' chemical potentials fixed. The relaxation volume is that energy's slope in the pressure, where 1 Å³ is 6.24 meV/GPa. It's the crystal's change of volume at a fixed number of sites. An atom's listed neighbours are only its nearest, and may leave out bonds that are over about a tenth longer. A charged defect's values depend on where its electrons go, and have the Fermi level tied to the valence band's top unless they name the conduction band. Where a strain splits either edge, dipoles and slopes take its mean, while the series takes the highest valence state and the lowest conduction one. Under biaxial strain the crystal is a film on the named plane with a free face, and under uniaxial stress a bar along the named direction with free sides, both by linear elasticity. Slopes are for the printed orientation under each equivalent plane or direction. The series takes at each sign the one that lowers the energy most, as if the defect could turn. Each charge is oriented and turned by itself, so the difference of two charges' printed slopes needn't be a level's. The values hold only for the printed form and its copies under the host's symmetry. Any form on an unlike site or along an unlike bond wasn't strained, though it can lie close in energy and have slopes of the other sign.", "notes": ["By the search it can also take the charge -4, -3 and -2, at which it wasn't strained.", "All the methods share a supercell and k-point that needn't have the host's symmetry. Where an unpaired electron has nearly equal orbitals to choose from, that can pick one or turn the dipole."], "host_crystal": {"space_group": "P6_3/m", "a_b_c_Å": {"HSE06": [7.598, 7.598, 2.903], "DD-r²SCAN": [7.566, 7.566, 2.892], "r²SCAN": [7.605, 7.605, 2.906]}, "volume_per_atom_Å3": {"HSE06": 10.36, "DD-r²SCAN": 10.24, "r²SCAN": 10.4}, "bulk_modulus_GPa": {"HSE06": 257, "DD-r²SCAN": 269, "r²SCAN": 254}, "elastic_constants_in_HSE06_GPa": {"C11": 439, "C12": 199, "C13": 116, "C33": 571, "C44": 109, "C66": 120}, "band_gap_eV": {"HSE06": 5.78, "DD-r²SCAN": 7.01, "r²SCAN": 4.99}, "gap_under_pressure_meV_per_GPa": {"HSE06": 13.8, "DD-r²SCAN": 14.1, "r²SCAN": 14.4}, "dipole_to_add_per_unit_charge_for_the_conduction_band_in_HSE06_eV": [-4.3, -4.3, 21.1, 0.0, 0.0, 0.0]}, "states": [{"charge": 1, "net_spin_μB": 1, "structure_in_HSE06": {"point_group_within_0.04_Å": "m", "in_words": "One Pt has 4 N at 1.84 to 2.00 Å, and lies 0.35 Å from a site of Si, which in the perfect crystal has 4 neighbours at a mean 1.73 Å. The host's other largest moves are N by 0.32 Å. The largest moments, in μB, are 0.40 on Pt, 0.12 on N and 0.12 on N.", "nearest_atoms_Å": ["Pt 0.00 0.00 0.00", "N 0.53 1.76 0.00", "N -0.60 -0.99 1.59", "N -0.60 -0.99 -1.59", "N 1.81 -0.84 0.00"]}, "Bader_charges_and_volumes_in_HSE06": "Pt +1.27 e and 14.2 Å³; the perfect host's N -2.39 e and 15.7 Å³; the perfect host's Si +3.19 e and 3.2 Å³", "elastic_dipole_eV": {"HSE06": [3.2, 14.8, 9.3, 0.0, 0.0, 6.9], "DD-r²SCAN": [3.4, 15.6, 9.9, 0.0, 0.0, 7.1], "r²SCAN": [5.2, 15.6, 10.1, 0.0, 0.0, 6.8]}, "relaxation_volume_Å3": {"HSE06": 5.7, "DD-r²SCAN": 5.7, "r²SCAN": 6.5}, "relaxation_volume_with_the_Fermi_level_at_the_conduction_band_Å3": {"HSE06": 7.9, "DD-r²SCAN": 8.0, "r²SCAN": 8.8}, "slopes_of_the_formation_energy": {"meV_per_%_of_biaxial_strain": {"(0 0 1)": {"HSE06": -142, "DD-r²SCAN": -150, "r²SCAN": -168}}, "meV_per_%_of_strain_under_uniaxial_stress": {"[1 0 0]": {"HSE06": 41, "DD-r²SCAN": 43, "r²SCAN": 25}, "[1 1 0]": {"HSE06": -167, "DD-r²SCAN": -174, "r²SCAN": -169}, "[0 1 0]": {"HSE06": 2, "DD-r²SCAN": 1, "r²SCAN": -2}}}}, {"charge": 0, "net_spin_μB": 0, "structure_in_HSE06": {"point_group_within_0.1_Å": "m", "in_words": "One Pt has 4 N at 1.86 to 2.05 Å, and lies 0.42 Å from a site of Si, which in the perfect crystal has 4 neighbours at a mean 1.73 Å. The host's other largest moves are N by 0.40 Å, N by 0.31 Å and N by 0.31 Å.", "nearest_atoms_Å": ["Pt 0.00 0.00 0.00", "N -0.60 -1.76 0.00", "N 0.56 1.12 -1.56", "N 0.56 1.12 1.56", "N -1.85 0.88 0.00"]}, "Bader_charges_and_volumes_in_HSE06": "Pt +1.13 e and 14.6 Å³", "elastic_dipole_eV": {"HSE06": [2.4, 17.2, 7.3, 0.0, 0.0, 10.6], "DD-r²SCAN": [2.6, 18.3, 7.7, 0.0, 0.0, 11.1], "r²SCAN": [3.9, 17.9, 8.1, 0.0, 0.0, 10.5]}, "relaxation_volume_Å3": {"HSE06": 5.6, "DD-r²SCAN": 5.7, "r²SCAN": 6.3}, "slopes_of_the_formation_energy": {"meV_per_%_of_biaxial_strain": {"(0 0 1)": {"HSE06": -166, "DD-r²SCAN": -178, "r²SCAN": -186}}, "meV_per_%_of_strain_under_uniaxial_stress": {"[1 0 0]": {"HSE06": 58, "DD-r²SCAN": 60, "r²SCAN": 45}, "[1 1 0]": {"HSE06": -232, "DD-r²SCAN": -244, "r²SCAN": -233}, "[0 1 0]": {"HSE06": 30, "DD-r²SCAN": 30, "r²SCAN": 26}}}}, {"charge": -1, "net_spin_μB": 1, "structure_in_HSE06": {"point_group_within_0.04_Å": "1", "in_words": "One Pt has 4 N at 1.97 to 2.12 Å, and lies 0.41 Å from a site of Si, which in the perfect crystal has 4 neighbours at a mean 1.73 Å. The host's other largest moves are N by 0.49 Å and N by 0.47 Å. The largest moments, in μB, are 0.53 on Pt and 0.18 on N.", "nearest_atoms_Å": ["Pt 0.00 0.00 0.00", "N -0.57 -1.82 0.45", "N 0.57 1.18 -1.52", "N -1.84 0.88 0.14", "N 0.66 0.86 1.81"]}, "Bader_charges_and_volumes_in_HSE06": "Pt +0.94 e and 15.5 Å³", "elastic_dipole_eV": {"HSE06": [4.7, 17.6, 14.8, -4.9, 0.2, 9.5], "DD-r²SCAN": [5.0, 18.7, 16.0, -5.2, 0.2, 10.0], "r²SCAN": [6.0, 18.4, 15.3, -4.8, 0.3, 9.5]}, "relaxation_volume_Å3": {"HSE06": 7.7, "DD-r²SCAN": 7.8, "r²SCAN": 8.3}, "relaxation_volume_with_the_Fermi_level_at_the_conduction_band_Å3": {"HSE06": 5.5, "DD-r²SCAN": 5.6, "r²SCAN": 6.0}, "slopes_of_the_formation_energy": {"meV_per_%_of_biaxial_strain": {"(0 0 1)": {"HSE06": -162, "DD-r²SCAN": -172, "r²SCAN": -184}}, "meV_per_%_of_strain_under_uniaxial_stress": {"[1 0 0]": {"HSE06": 45, "DD-r²SCAN": 48, "r²SCAN": 35}, "[1 1 0]": {"HSE06": -210, "DD-r²SCAN": -221, "r²SCAN": -213}, "[0 1 0]": {"HSE06": 25, "DD-r²SCAN": 24, "r²SCAN": 19}}}}], "levels": [{"transition": "(+1/0)", "above_the_valence_band_eV": {"HSE06": 0.83, "DD-r²SCAN": 1.34, "r²SCAN": 0.49}, "growth_of_its_distance_from_the_valence_band_meV_per_GPa": {"HSE06": 0, "DD-r²SCAN": 0, "r²SCAN": -1}, "growth_of_its_distance_from_the_conduction_band_meV_per_GPa": {"HSE06": 14, "DD-r²SCAN": 14, "r²SCAN": 15}}, {"transition": "(0/-1)", "above_the_valence_band_eV": {"HSE06": 2.07, "DD-r²SCAN": 2.5, "r²SCAN": 1.58}, "growth_of_its_distance_from_the_valence_band_meV_per_GPa": {"HSE06": 13, "DD-r²SCAN": 13, "r²SCAN": 12}, "growth_of_its_distance_from_the_conduction_band_meV_per_GPa": {"HSE06": 1, "DD-r²SCAN": 1, "r²SCAN": 2}}], "agreement_of_the_methods": "Each of the defect's volumes and slopes has 3 methods. Of the 18 that aren't close to zero, they agree on every sign, and their range is a median 11% of the largest size. They agree on the order of the charges' volumes.", "series_in_HSE06": {"hydrostatic_pressure": {"volume_change_%": [-1.5, 0.0, 1.5], "pressure_GPa": [3.96, 0.0, -3.74], "band_gap_eV": [5.837, 5.784, 5.731], "charge_+1": {"change_in_formation_energy_meV": [135, 0, -139], "the_same_at_the_conduction_band_meV": [188, 0, -192], "mean_distance_from_Pt_to_its_4_nearest_N_Å": [1.936, 1.942, 1.947]}, "charge_0": {"change_in_formation_energy_meV": [133, 0, -138], "mean_distance_from_Pt_to_its_4_nearest_N_Å": [1.976, 1.983, 1.99]}, "charge_-1": {"change_in_formation_energy_meV": [179, 0, -188], "mean_distance_from_Pt_to_its_4_nearest_N_Å": [2.026, 2.032, 2.038]}, "(+1/0)_above_the_valence_band_eV": [0.827, 0.83, 0.831], "(0/-1)_above_the_valence_band_eV": [2.118, 2.071, 2.021]}, "biaxial_strain_on_(0 0 1)": {"strain_%": [-2.0, -1.0, 0.0, 1.0, 2.0], "stress_GPa": [-12.24, -6.02, 0.0, 5.8, 11.34], "volume_change_per_unit_strain": 1.59, "band_gap_eV": [5.433, 5.61, 5.784, 5.918, 5.763], "rise_of_the_valence_top_beyond_its_mean_slope_meV": [2, 1, 0, 1, 4], "charge_+1": {"change_in_formation_energy_meV": [251, 134, 0, -153, -331], "the_same_at_the_conduction_band_meV": [-99, -40, 0, -19, -352], "mean_distance_from_Pt_to_its_4_nearest_N_Å": [1.93, 1.936, 1.942, 1.946, 1.948]}, "charge_0": {"change_in_formation_energy_meV": [295, 157, 0, -176, -372], "mean_distance_from_Pt_to_its_4_nearest_N_Å": [1.97, 1.976, 1.983, 1.989, 1.994]}, "charge_-1": {"change_in_formation_energy_meV": [248, 142, 0, -185, -419], "mean_distance_from_Pt_to_its_4_nearest_N_Å": [2.021, 2.027, 2.032, 2.036, 2.041]}, "(+1/0)_above_the_valence_band_eV": [0.873, 0.853, 0.83, 0.807, 0.788], "(0/-1)_above_the_valence_band_eV": [2.025, 2.057, 2.071, 2.062, 2.024]}, "uniaxial_stress_along_[1 0 0]_unless_another_is_named": {"strain_%": [-1.0, 0.0, 1.0], "stress_GPa": [-3.38, 0.0, 3.43], "volume_change_per_unit_strain": 0.46, "band_gap_eV": [5.732, 5.784, 5.831], "charge_+1": {"direction": ["[1 0 0]", null, "[1 1 0]"], "change_in_formation_energy_meV": [-48, 0, -167], "the_same_at_the_conduction_band_meV": [-99, 0, -120], "mean_distance_from_Pt_to_its_4_nearest_N_Å": [1.941, 1.942, 1.945]}, "charge_0": {"direction": ["[1 0 0]", null, "[1 1 0]"], "change_in_formation_energy_meV": [-64, 0, -231], "mean_distance_from_Pt_to_its_4_nearest_N_Å": [1.982, 1.983, 1.986]}, "charge_-1": {"direction": ["[1 0 0]", null, "[1 1 0]"], "change_in_formation_energy_meV": [-59, 0, -216], "mean_distance_from_Pt_to_its_4_nearest_N_Å": [2.034, 2.032, 2.038]}, "(+1/0)_above_the_valence_band_eV": [0.813, 0.83, 0.766], "(0/-1)_above_the_valence_band_eV": [2.076, 2.071, 2.087]}}, "run_times": ["HSE06 relaxation and search for lower states of the perfect supercell, in the DFT code (168 atoms): 25 s on one H200.", "HSE06 relaxation and search for lower states, in the DFT code, 3 runs (168 atoms): 32 to 38 s each on one H100.", "HSE06 relaxations and searches for lower states under strain of the perfect supercell, in the DFT code, 3 runs (168 atoms): 36 to 72 s each on one H200.", "HSE06 relaxations and searches for lower states under strain of the perfect supercell, in the DFT code (168 atoms): 38 s on one H100.", "HSE06 relaxations and searches for lower states under strain, in the DFT code, 3 runs (168 atoms): 216 to 269 s each on one H100.", "DD-r²SCAN relaxation and search for lower states of the perfect supercell, in the DFT code (168 atoms): 33 s on one H100.", "DD-r²SCAN relaxation and search for lower states, in the DFT code, 3 runs (168 atoms): 44 to 92 s each on one H100.", "r²SCAN relaxation and search for lower states of the perfect supercell, in the DFT code (168 atoms): 95 s on 8 vCPUs (AMD EPYC).", "r²SCAN relaxation and search for lower states, in the DFT code, 3 runs (168 atoms): 263 to 692 s each on 8 vCPUs (AMD EPYC, Intel Xeon)."]}